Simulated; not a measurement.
{"formula": "CuPSe3", "space_group": "P4_2/mnm", "property": "band gap", "method": {"name": "HSE06, without phonons or spin–orbit coupling, but for the values that name the coupling", "program": "dft", "known_error": "In our tests on 80 compounds of Cu or Ag, HSE06 missed the measured gap by 0.35 eV on average, and was usually too narrow."}, "notes": ["HSE06's band edges were sought on its k-mesh, at points where the ground state's bands lie at or near their edges, and where its own levels pointed to a narrower gap. So a place that symmetry doesn't fix is usually taken from those bands, and is only rough.", "Coordinates of k are in the reciprocal axes of the conventional cell."], "values": {"band_gap_eV": 1.46, "gap_type": "indirect", "valence_top_at": "near k = (0.38, 0.38, 0)", "conduction_bottom_at": "Γ", "least_direct_gap_eV": 1.54, "least_direct_gap_at": "Γ", "band_gap_with_spin_orbit_eV": 1.47}, "structure": {"cell": {"a": 5.568, "c": 15.898}, "sites": [["Cu", "4d", 0, 0.5, 0.25], ["P", "4e", 0, 0, 0.096], ["Se", "4f", 0.2159, 0.2159, 0], ["Se", "8j", 0.2564, 0.2564, 0.3359]], "relaxed_in": "r²SCAN", "starting_structure": "a guess, made by putting other elements into another crystal's structure, and relaxing or resizing it with learned potentials"}, "ground_state": {"method": "r²SCAN", "program": "dft", "energy_above_hull_meV_per_atom": 8, "band_gap_eV": 0.79, "magnetic_order": "none"}, "notes_on_the_results": {"notes": ["The gap with spin–orbit coupling is HSE06's, plus the 0.01 eV that the coupling adds to the gap in r²SCAN on this structure."]}, "run_times": {"this_property": ["HSE06 single point with band energies (20 atoms, 36 k-points, bands at 8 k-points): 43 s on 16 vCPUs (AMD EPYC).", "r²SCAN+SOC single point with band energies (20 atoms, 32 k-points, with a search for the band edges over many further k-points): 25 s on 16 vCPUs (AMD EPYC).", "Together these used 18 vCPU-minutes.", "Of these, the runs added for a study of the band edges with spin–orbit coupling (methods run: r²SCAN+SOC) used 6.7 vCPU-minutes.", "A calculation may also rest on runs that weren't added for it."]}}